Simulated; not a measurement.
{"property": "binding of a point defect to a dislocation", "host": "W", "host_structure": "bcc", "dislocation": "1/2⟨111⟩ 71° mixed dislocation", "burgers_vector": "1/2⟨111⟩, 2.73 Å long", "line": "⟨111⟩", "glide_plane": "{110}", "defect": "Hf in place of W", "series": ["Substitutes for W, and its vacancy, at the 1/2⟨111⟩ 71° mixed dislocation in W, by defect", "Hf in place of W at the dislocations of W, by dislocation", "Substitutional Hf at the 1/2⟨111⟩ 71° mixed dislocation in bcc elements, by host"], "definition": "The defect's energy in the perfect crystal less that at its best place found at the core, each over the same cell without it, so that a positive value means attraction. The defect is defined by the atoms added and removed, and may take any shape.", "cell": "A periodic cell of 609 atoms, 8.2 Å long along the line, has two straight dislocations of opposite sign. Each lies 22 Å from the nearest other, and the cell was strained to cancel its mean normal stresses across the line, which leaves shear stresses of up to 0.9 GPa. One dislocation takes the defect.", "method": "Plane-wave PAW DFT in our DFT code, at 0 K, with no vibrations or spin–orbit coupling. Every run has a cutoff of 330 eV (the middle of its fade, and below the program's default for many elements), with our DFT code's larger frozen core for W, and Gaussian smearing of 0.25 eV. PBEsol relaxed the structures, at its own lattice. The values in r²SCAN and RPBE are single points on those, scaled to each one's own volume. Each supercell's energy follows our DFT code's search for lower electronic states, magnetic ones included. The reference is a perfect supercell of 216 atoms with the same length along the line. Forces are under 0.02 eV/Å, with the atoms over 11 Å across the line from the defect held, on a 1×1×2 k-mesh that is shifted by a quarter step. Half-shifted meshes of 2×2×8 and 3×3×8 in the two cells, run from the same moments with no new search, change PBEsol's binding by +0.04 eV, which is added to each method's value. They also decide between places within 0.08 eV.", "search": "At the core the learned potential PET-MAD made 31 relaxations, from unlike sites and from random leaps. DFT relaxed 5 structures: the lowest of those and some sites picked for their strain or bonding. The perfect crystal was searched likewise, with 1 in DFT.", "known_errors": "This kind of calculation narrowly missed its check against measurements. r²SCAN gave 9 of 13 bindings within a factor of 1.5 (median error 18%), while H in Al, N in Fe, O in Ta and Ag in Al were 36 to 70% too weak. Differences between like cases had 13 of 16 signs right, but a median error of 53%, where 50% was allowed. That covers only the hosts Al, Fe, Ni, Cu, Ag, Ta and W. In a test with embedded-atom potentials, this cell bound a vacancy 9% more strongly in W and 9% more strongly in Fe than a cell over twice as wide. In 5 DFT repeats, a line at least half as long again changed the binding by 0.015 eV (3%) on average. In 11 random cases, a search twice as wide and from another seed changed none by over 0.03 eV (3%). On nine bindings in Al, Cu, Mo and W, eight of them in smaller cells, r²SCAN in VASP differed by 0.012 eV (2%) on average, and by at most 0.035 eV (9%). On 27 in Al, Nb and Ta it differed by 0.029 eV (4%) on average, and most for Fe, whose moments differed too: by 0.12 eV (14%) in Ta, and by 0.23 eV in Nb, where our DFT code found no binding. In 58 tests of r²SCAN, PBEsol and RPBE on small cells, these settings gave forces within 0.5% of those at 600 eV with the default cores.", "binding_energy_eV": {"PBEsol": 0.7, "r²SCAN": 0.77, "RPBE": 0.73}, "agreement": "All find attraction. They span 0.07 eV, or 10% of their mean size.", "by_place": {"about": "PBEsol's binding at each unlike place that it relaxed, on the relaxations' mesh, plus the finer meshes' change of the best place's binding. So the other rows can be 0.1 eV off.", "columns": ["x from the core's middle (Å)", "y", "the clean site's volume (% over the crystal's)", "nearest atoms", "binding (eV)"], "rows": [[-1.4, 1.9, 13.0, "12 W at 2.76–3.38 Å", 0.7], [0.0, 3.9, 9.2, "14 W at 2.79–3.32 Å", 0.56], [-16.2, 0.2, -0.1, "14 W at 2.76–3.17 Å", 0.03, "between the dislocations"], [0.0, -2.7, -5.1, "14 W at 2.64–3.12 Å", -0.36], [1.1, -0.4, -2.9, "10 W at 2.52–3.09 Å", -0.58]]}, "structures_in_PBEsol": {"about": "Of the main states. Atoms are given in Å from the guest, with z along the line, and at the core y normal to {110}. The crystal's nearest neighbours are 2.73 Å apart. A Löwdin charge depends on its basis, and suits only a comparison of the two places.", "clean_core": {"atoms_unlike_the_crystal's_by_common_neighbour_analysis_in_2.73_ang_of_line": {"other": 4}}, "at_the_core": {"ang_from_the_core's_middle": 2.4, "side": "away from the extra half-plane (stretched)", "clean_site's_Voronoi_volume_percent_over_the_crystal's": 13.0, "nearest_atoms": "12 W at 2.76–3.38 Å", "ang_off_its_site": 0.15, "host_atoms_that_moved_over_0.3_bonds": 0, "Lowdin_charge_e": -0.04, "moment_added_to_the_cell_muB": 0.0, "atoms": ["Hf 0.00 0.00 0.00", "W 0.30 -2.44 -1.25", "W -0.13 0.04 2.78", "W 1.54 2.19 -0.79", "W -1.34 2.27 0.95", "W -0.13 0.01 -2.80", "W 0.28 -2.42 1.52", "W -2.93 0.14 -1.01", "W -2.08 -2.21 0.67", "W -1.33 2.22 -1.80", "W 1.50 2.14 1.97", "W 3.14 0.06 1.21", "W -2.90 0.14 1.73", "W 3.13 0.06 -1.52", "W 2.60 -2.33 -0.33", "W -2.08 -2.19 -2.05"]}, "in_the_perfect_crystal": {"nearest_atoms": "14 W at 2.77–3.16 Å", "ang_off_its_site": 0.0, "host_atoms_that_moved_over_0.3_bonds": 0, "Lowdin_charge_e": -0.13, "moment_added_to_the_cell_muB": 0.0, "atoms": ["Hf 0.00 0.00 0.00", "W 0.00 0.00 -2.77", "W 0.00 0.00 2.77", "W -2.61 0.00 -0.92", "W 2.61 0.00 0.92", "W 1.31 -2.26 -0.92", "W -1.31 2.26 0.92", "W -1.31 -2.26 0.92", "W 1.31 2.26 -0.92", "W 1.29 2.24 1.83", "W -1.29 -2.24 -1.83", "W -2.58 0.00 1.83", "W 2.58 0.00 -1.83", "W -1.29 2.24 -1.83", "W 1.29 -2.24 1.83"]}}, "run_times": ["PBEsol relaxation of the host alone in the dipole's cell, with a search for lower electronic states, in our DFT code (609 atoms): 134 s on one H200.", "a search of a defect's sites and shapes, with the learned potential PET-MAD, 2 runs (216 to 609 atoms): 57 to 102 s each on 16 vCPUs (AMD EPYC).", "PBEsol relaxation of the defect in the dipole's cell, with a search for lower electronic states, in our DFT code, 5 runs (609 atoms): 122 to 129 s each on one H100.", "PBEsol single point of the host alone in the dipole's cell, on a finer mesh, in our DFT code (609 atoms): 82 s on one H100.", "PBEsol single point of the defect in the dipole's cell, on a finer mesh, in our DFT code (609 atoms): 88 s on one H100.", "r²SCAN single point of the defect in the dipole's cell, with a search for lower electronic states, in our DFT code (609 atoms): 187 s on one H100.", "r²SCAN single point of the host alone in the dipole's cell, with a search for lower electronic states, in our DFT code (609 atoms): 190 s on one H200.", "RPBE single point of the defect in the dipole's cell, with a search for lower electronic states, in our DFT code (609 atoms): 106 s on one H100.", "RPBE single point of the host alone in the dipole's cell, with a search for lower electronic states, in our DFT code (609 atoms): 99 s on one H100.", "PBEsol relaxation of the host alone in the perfect supercell, with a search for lower electronic states, in our DFT code (216 atoms): 1,036 s on 8 vCPUs (AMD EPYC).", "PBEsol relaxation of the defect in the perfect supercell, with a search for lower electronic states, in our DFT code (216 atoms): 23 s on one H100.", "PBEsol single point of the host alone in the perfect supercell, on a finer mesh, in our DFT code (216 atoms): 25 s on one H200.", "PBEsol single point of the defect in the perfect supercell, on a finer mesh, in our DFT code (216 atoms): 24 s on one H100.", "r²SCAN single point of the defect in the perfect supercell, with a search for lower electronic states, in our DFT code (216 atoms): 28 s on one H100.", "r²SCAN single point of the host alone in the perfect supercell, with a search for lower electronic states, in our DFT code (216 atoms): 1,299 s on 8 vCPUs (AMD EPYC).", "RPBE single point of the defect in the perfect supercell, with a search for lower electronic states, in our DFT code (216 atoms): 19 s on one H100.", "RPBE single point of the host alone in the perfect supercell, with a search for lower electronic states, in our DFT code (216 atoms): 767 s on 8 vCPUs (AMD EPYC)."]}